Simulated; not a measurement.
{"material": "P4/mmm SrNb₄O₆(001) on P6₃mc KSnAs(10-10)", "family": "metals on semiconductors and insulators", "design": {"substrate": "KSnAs", "film": "SrNb4O6", "fit": 1}, "method": "One abrupt interface between two stoichiometric slabs in vacuum, at 0 K, with the film strained to the substrate. Indices are on the axes of each space group's standard setting. Each crystal was relaxed beforehand in r²SCAN+rVV10 in VASP. The learned potential PET-MAD ranked its faces and endings, and with D3 chose the arrangement, and but for magnetic metals and some other magnets set the film's thinning and inner displacements and each slab's far face, which DFT holds as they are. r²SCAN+rVV10 in our DFT code (PAW, 480 eV, dipole correction) relaxed up to 6 Å on each side of the interface, and the same atoms of each slab alone, for up to three pairs of endings. The values are those of the pair with the highest work of separation less the cost of its two cuts, which is the potential's less what the bare slabs gain in DFT. Band edges are those of the unstrained bulk crystals in HSE06, plus any spin–orbit shift from r²SCAN in VASP, lined up by the atoms' potentials in each slab's middle, and followed to the interface along any field there.", "check_against_measurements": {"summary": "The barriers were compared with published measurements on 249 pairs, whatever face was measured and with a pair's two barriers related by its measured gap, and were 0.45 eV off for electrons and 0.53 for holes (root mean square), with the largest misses on wide gaps. Their differences between two substrates under one metal beat predicting none, though for electrons only narrowly without the gaps of over 5 eV, but those between two metals on one substrate didn't: they were 0.44 eV off against 0.38, though 70% of those measured at 0.2 eV or more had the right sign. The works were compared with those of 62 pairs, mostly from liquid drops on ceramics or glass and then raised by 28% (the median by which the solid metals' calculated surface energies exceed their liquids' measured surface tensions), and were 0.76 J/m² too high on average, most of all on nitrides, SiC and diamond, and their differences were worse than predicting none (1.04 against 0.54 J/m²). The dipole is unchecked. Where two metals' barriers were calculated to differ by 0.65 eV or more, the measured difference was typically a third of that, so a ranking of metals is the calculation's, and may not hold in real contacts. The 25 electron barriers that were calculated at 0.6 eV or less, with 1.5 eV or more for holes, were 0.5 eV too low on average. About a fifth of the library was added after this comparison: most of its magnets, ordered alloys and semimetals, every crystal of over 24 atoms, and those with Pr, Nd or a noble gas. Eleven electron barriers with those metals, seven of them Cr's, were then 0.77 eV off, or 0.43 without Cr on BN, which was 2.2 eV too low. Three more were stopped unfinished.", "properties": {"electron barrier": {"bar": "missed, with an error in a change of substrate of 0.63 eV, against a bar of 0.40 and 1.31 for predicting no change", "least_change_taken_as_resolved": "0.65 eV"}, "hole barrier": {"bar": "missed, with an error in a change of substrate of 0.80 eV, against a bar of 0.40 and 1.71 for predicting no change", "least_change_taken_as_resolved": "0.8 eV"}}, "failed": {"a barrier's change between two metals on one substrate": "an error of 0.44 eV, against a bar of 0.40 and 0.38 for predicting no change", "work of separation": "an error in a change of 1.04 J/m², against a bar of 0.45 and 0.54 for predicting no change"}}, "known_limit": "Against measurements of liquid metals on crystals with a gap, this method's works of separation did worse than predicting no change. They are those of ideal, clean faces, and can be many times the measured ones, above all on diamond, SiC and nitrides.", "warnings": ["Nothing tests how far the two crystals would react in time, or whether this interface could be grown. Other faces, endings or oxygen contents can give very different values."], "caution": "Some of these results are doubtful; see the notes after them.", "substrate": {"formula": "KSnAs", "space_group": "P6_3mc", "lattice_lengths_A": [4.12, 4.12, 12.69], "face": "(10-10)", "cells_in_the_ending": 1, "outer_planes_before_relaxing": "Sn, KAs at 1.2 Å, KAs at 2.4 Å (the cut goes through a plane of Sn₂, and leaves it partly filled, with Sn)", "on_the_relaxed_bare_face": "each element's outermost atom lies at a depth of 0.0 Å for Sn, 0.0 Å for K and 0.4 Å for As", "hse06_gap_eV": 0.86, "r2scan_rvv10_gap_without_spin_orbit_coupling_eV": 0.72, "spin_orbit_coupling_included": true, "bare_ionisation_energy_eV": 3.08, "bare_electron_affinity_eV": 2.22}, "film": {"formula": "SrNb4O6", "space_group": "P4/mmm", "lattice_lengths_A": [4.162, 4.162, 16.19], "face": "(001)", "cells_in_the_ending": 1, "outer_planes_before_relaxing": "NbO₂, Nb₂O at 2.2 Å", "on_the_relaxed_bare_face": "each element's outermost atom lies at a depth of 0.0 Å for O, 0.1 Å for Nb and 10.2 Å for Sr", "note": "The lattice lengths are the unstrained crystal's, and the bare levels the strained film's.", "bare_work_function_eV": 3.0}, "fit": "3 cells of SrNb₄O₆(001) on 1 of KSnAs(10-10), with [100] along [1-210], in 52.3 Å² and 108 atoms; the film is strained by +1.6% and −1.0% in the plane and +0.0% along its normal", "values": {"electron_barrier_eV": 0.91, "hole_barrier_eV": -0.05, "work_of_separation_J_per_m2": 0.85, "shortest_distance_across_A": 2.4, "interface_dipole_eV": -0.13}, "standard_errors": {"electron_barrier_eV": 0.2, "hole_barrier_eV": 0.2, "interface_dipole_eV": 0.2}, "definitions": {"electron_barrier_eV": "The substrate's conduction edge less the Fermi level.", "hole_barrier_eV": "The Fermi level less the substrate's valence edge.", "work_of_separation_J_per_m2": "The energy to part the interface into two relaxed slabs, with the film still strained.", "shortest_distance_across_A": "The shortest distance between an atom of the substrate and one of the film.", "interface_dipole_eV": "How far joining raises the film's levels against the substrate's, from where a common vacuum level puts them.", "standard_errors": "Rough allowances for tied endings, a field in a slab, charge in r²SCAN's bands or a semimetal's gap on the k-mesh. They aren't statistical, and leave out the method's own error."}, "search": ["the learned potential PET-MAD, with D3's dispersion, relaxed 32 placings of 2 pairs of endings, and has a work of separation of 0.86 J/m² for this one", "KSnAs ends, before relaxing and in one cell of its face, in Sn, KAs at 1.2 Å, KAs at 2.4 Å (the cut goes through a plane of Sn₂, and leaves it partly filled, with Sn)", "SrNb₄O₆ ends, before relaxing and in one cell of its face, in NbO₂, Nb₂O at 2.2 Å"], "other_endings": ["in the same DFT with SrNb₄O₆ ending in SrO, NbO₂ at 2.0 Å, which ranks 0.11 J/m² behind: electron barrier 0.51 eV, hole barrier 0.35 eV, dipole −1.36 eV and work of separation 0.75 J/m², with a bare work function of 1.37 eV for SrNb₄O₆ and O–Sn nearest across (its joined cell's furthest atom, of Sn, moved 0.83 Å; less sure, for a field in a slab and states deep in a bare slab's gap)"], "bonding": "shortest distance across 2.40 Å (O–Sn, the film's atom first); contacts within 1.17 times their covalent radii and 0.7 Å of both atoms' shortest: O–K 9.6 per nm² at 2.68–3.10 Å, Nb–Sn 1.9 per nm² at 2.88 Å, Nb–As 1.9 per nm² at 3.19 Å, Nb–K 1.9 per nm² at 3.50 Å", "structure": {"cell_A": [[4.12, 0.0, 0.0], [0.0, 12.69, 0.0], [0.0, 0.0, 53.76]], "symbols": "Sn K As K As Sn Sn K As K As Sn Sn K As K As Sn Sn K As K As Sn Sn K As K As Sn Sn K As K As Sn Sn K As K As Sn Sr O Nb O O O Sr O O Nb Nb Nb O Nb O O O Nb Nb Nb O O Sr O Nb O O O Sr O O Nb Nb Nb O Nb O O O Nb Nb Nb O O Sr O Nb O O O Sr O O Nb Nb Nb O Nb O O O Nb Nb Nb O O", "substrate_atoms": 42, "positions_from_the_learned_potential_A": [[2.03, 10.26, 7.08], [4.11, 0.61, 7.12], [4.09, 8.61, 7.42], [2.04, 6.09, 8.26], [2.05, 2.59, 8.49], [0.01, 9.98, 9.82], [4.11, 3.63, 9.82], [2.06, 0.16, 10.8], [2.07, 8.62, 10.99], [0.0, 6.35, 12.18], [0.0, 2.27, 12.18], [2.06, 9.93, 13.37], [2.06, 3.59, 13.37], [4.12, 0.0, 14.56], [4.12, 8.61, 14.56], [2.06, 6.35, 15.75], [2.06, 2.27, 15.75], [0.0, 9.93, 16.94], [0.0, 3.59, 16.94], [2.06, 0.0, 18.12], [2.06, 8.61, 18.12], [0.0, 6.35, 19.31], [0.0, 2.27, 19.31], [2.06, 9.93, 20.5], [2.06, 3.59, 20.5], [4.12, 0.0, 21.69], [4.12, 8.61, 21.69], [2.06, 6.35, 22.88], [2.06, 2.27, 22.88], [0.0, 9.93, 24.07], [0.0, 3.59, 24.07], [2.06, 0.0, 25.26], [2.06, 8.61, 25.26], [0.0, 6.6, 26.78], [0.0, 2.2, 26.32], [2.07, 10.04, 27.7], [2.06, 3.63, 27.28], [0.01, 12.24, 29.45], [0.01, 9.03, 29.13], [2.07, 7.15, 30.53], [2.07, 2.18, 29.55], [0.01, 3.76, 30.08], [2.1, 11.66, 46.32], [4.11, 9.51, 46.68], [0.02, 9.54, 44.74], [2.07, 9.54, 44.74], [0.02, 11.65, 44.74], [0.01, 9.53, 42.79], [2.08, 11.66, 42.57], [2.08, 9.54, 40.86], [0.02, 11.65, 40.86], [0.02, 9.54, 40.68], [2.08, 9.54, 38.73], [0.02, 11.65, 38.73], [2.08, 11.65, 38.65], [0.02, 9.55, 36.59], [2.07, 9.55, 36.58], [0.01, 11.65, 36.58], [2.07, 11.65, 34.56], [2.07, 9.54, 34.36], [0.02, 11.61, 34.37], [0.01, 9.56, 32.34], [2.07, 9.5, 32.29], [0.01, 11.68, 32.3], [2.1, 7.43, 46.32], [4.11, 5.28, 46.68], [0.02, 5.31, 44.74], [2.07, 5.31, 44.74], [0.02, 7.42, 44.74], [0.01, 5.3, 42.79], [2.08, 7.43, 42.57], [2.08, 5.31, 40.86], [0.02, 7.42, 40.86], [0.02, 5.31, 40.68], [2.08, 5.31, 38.73], [0.02, 7.42, 38.73], [2.08, 7.42, 38.65], [0.02, 5.32, 36.63], [2.07, 5.32, 36.62], [0.01, 7.43, 36.6], [2.07, 7.43, 34.58], [2.08, 5.31, 34.48], [0.01, 7.49, 34.41], [0.02, 5.3, 32.57], [2.07, 5.3, 32.43], [0.01, 7.39, 32.36], [2.1, 3.2, 46.32], [4.11, 1.05, 46.68], [0.02, 1.08, 44.74], [2.07, 1.08, 44.74], [0.02, 3.19, 44.74], [0.01, 1.07, 42.79], [2.08, 3.2, 42.57], [2.08, 1.08, 40.86], [0.02, 3.19, 40.86], [0.02, 1.08, 40.68], [2.08, 1.08, 38.73], [0.02, 3.19, 38.73], [2.08, 3.19, 38.65], [0.02, 1.06, 36.62], [2.07, 1.05, 36.62], [0.01, 3.19, 36.62], [2.07, 3.18, 34.64], [2.07, 1.07, 34.45], [0.02, 3.15, 34.49], [0.02, 1.1, 32.52], [2.07, 1.06, 32.42], [0.01, 3.18, 32.4]], "relaxed_positions_A": [[2.03, 10.26, 7.08], [4.11, 0.61, 7.12], [4.09, 8.61, 7.42], [2.04, 6.09, 8.26], [2.05, 2.59, 8.49], [0.01, 9.98, 9.82], [4.11, 3.63, 9.82], [2.06, 0.16, 10.8], [2.07, 8.62, 10.99], [0.0, 6.35, 12.18], [0.0, 2.27, 12.18], [2.06, 9.93, 13.37], [2.06, 3.59, 13.37], [4.12, 0.0, 14.56], [4.12, 8.61, 14.56], [2.06, 6.35, 15.75], [2.06, 2.27, 15.75], [0.0, 9.93, 16.94], [0.0, 3.59, 16.94], [2.06, 0.0, 18.12], [2.06, 8.61, 18.12], [0.0, 6.35, 19.31], [0.0, 2.27, 19.31], [2.06, 9.93, 20.5], [2.06, 3.59, 20.5], [4.12, 0.0, 21.69], [4.12, 8.61, 21.69], [2.06, 6.35, 22.88], [2.06, 2.27, 22.88], [0.0, 9.93, 24.07], [0.0, 3.59, 24.07], [2.06, 0.0, 25.26], [2.06, 8.61, 25.26], [0.0, 6.64, 26.77], [0.0, 2.2, 26.36], [2.06, 10.04, 27.68], [2.06, 3.67, 27.26], [0.0, 12.3, 29.29], [0.01, 9.06, 29.18], [2.07, 7.12, 30.47], [2.06, 2.18, 29.58], [0.0, 3.75, 30.1], [2.09, 11.64, 46.28], [4.1, 9.49, 46.64], [0.01, 9.52, 44.7], [2.07, 9.52, 44.7], [0.02, 11.63, 44.7], [0.0, 9.51, 42.75], [2.08, 11.64, 42.53], [2.07, 9.52, 40.82], [0.01, 11.63, 40.82], [0.01, 9.52, 40.64], [2.07, 9.52, 38.69], [0.01, 11.63, 38.7], [2.07, 11.63, 38.61], [0.01, 9.52, 36.57], [2.07, 9.52, 36.55], [0.01, 11.62, 36.56], [2.07, 11.62, 34.51], [2.07, 9.52, 34.35], [0.01, 11.6, 34.38], [0.01, 9.53, 32.33], [2.07, 9.46, 32.3], [0.01, 11.65, 32.32], [2.09, 7.41, 46.28], [4.1, 5.26, 46.64], [0.01, 5.29, 44.7], [2.07, 5.29, 44.7], [0.02, 7.4, 44.7], [0.0, 5.28, 42.75], [2.08, 7.41, 42.53], [2.07, 5.29, 40.82], [0.01, 7.4, 40.82], [0.01, 5.29, 40.64], [2.07, 5.29, 38.69], [0.01, 7.4, 38.7], [2.07, 7.4, 38.61], [0.01, 5.3, 36.59], [2.07, 5.3, 36.59], [0.01, 7.41, 36.58], [2.07, 7.41, 34.52], [2.07, 5.29, 34.46], [0.01, 7.44, 34.42], [0.01, 5.29, 32.54], [2.07, 5.28, 32.43], [0.01, 7.37, 32.37], [2.09, 3.18, 46.28], [4.1, 1.03, 46.64], [0.01, 1.06, 44.7], [2.07, 1.06, 44.7], [0.02, 3.17, 44.7], [0.0, 1.05, 42.75], [2.08, 3.18, 42.53], [2.07, 1.06, 40.82], [0.01, 3.17, 40.82], [0.01, 1.06, 40.64], [2.07, 1.06, 38.69], [0.01, 3.17, 38.7], [2.07, 3.17, 38.61], [0.01, 1.03, 36.58], [2.07, 1.04, 36.59], [0.01, 3.17, 36.6], [2.07, 3.16, 34.57], [2.07, 1.04, 34.43], [0.01, 3.16, 34.48], [0.01, 1.05, 32.49], [2.07, 1.04, 32.43], [0.01, 3.15, 32.43]], "largest_force_eV_per_A": 0.022}, "notes_on_the_results": {"warnings": ["Alone, the slab of KSnAs has states deep in its gap, as a face that isn't fully reconstructed does. Its bare levels, the dipole and the work may therefore be far from a real surface's, and so may the line-up where the crystals hardly bond.", "The Fermi level has reached r²SCAN's own valence band, whose carriers hold it back, so the barriers are less sure. The edges are read just behind the relaxed atoms.", "A negative barrier's size isn't reliable, since the edges were corrected after the charge had settled, and the k-mesh misses the band's extremum. It means that there is little or no barrier, and that the other is about the gap."]}, "run_times": ["structure search with the learned potential PET-MAD and D3 (108 atoms): 210 s on 16 vCPUs (Intel Xeon).", "r²SCAN+rVV10 potentials and edges of a bulk crystal in our DFT code (6 atoms): 12 s on 16 vCPUs (Intel Xeon).", "HSE06 band edges of a bulk crystal in our DFT code (6 atoms): 14 s on 16 vCPUs (AMD EPYC).", "r²SCAN+rVV10 relaxation of a slab in our DFT code, 5 runs (42 to 108 atoms): 54 to 437 s each on 16 vCPUs (AMD EPYC, Intel Xeon).", "r²SCAN+rVV10 single point of a slab in our DFT code, 2 runs (108 atoms): 173 to 233 s each on 60 vCPUs (Intel Xeon).", "r²SCAN+rVV10 single point of a slab in our DFT code, 2 runs (42 to 66 atoms): 191 to 268 s each on 16 vCPUs (Intel Xeon).", "r²SCAN+rVV10 single point of a slab in our DFT code (66 atoms): 277 s on 16 vCPUs (Intel Xeon)."]}